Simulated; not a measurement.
{"property": "how strain changes a point defect's energies", "host": "4H-SiC", "formula": "SiC", "defect": "Cl on a site of C paired with a vacancy of C", "symbol": "Cl_C–v_C", "method": "Plane-wave PAW DFT, in a supercell of 400 sites with one k-point at Γ, Gaussian smearing of 0.01 eV and no symmetry, at 0 K and without vibrations, dispersion or spin–orbit coupling. Each charge starts from its own lowest site, structure and spin, which a search of many sites, rebonded shapes and random moves had found in r²SCAN and HSE06, without strain and with an older build. HSE06 relaxed the atoms to 0.005 eV/Å without strain, and to 0.01 at each strain of the series. DD-r²SCAN and r²SCAN each moved the atoms again, without strain. Each method has its own lattice and elastic constants, and its cutoff's middle is 390 eV in HSE06, 450 eV in DD-r²SCAN and 450 eV in r²SCAN. DD-r²SCAN is a dielectric-dependent global hybrid on r²SCAN, whose 15.1% of exact exchange is the inverse of r²SCAN's optical permittivity. G₀W₀ gives only the slope of the host's gap, on r²SCAN's orbitals and lattice and among 6×6×2 k-points. Each relaxed cell was searched for lower electronic states, with an open shell's net spin held. A strained one starts from the unstrained structure and magnetic order, so another form may come lower under strain. Dipoles come from the stress less the perfect supercell's, averaged over the defect's own symmetry. Charged formation energies have Kumagai and Oba's correction, with r²SCAN's static permittivity and its slope in the strain. Their dipoles take the band edge's own slope, in place of the program's estimated offset.", "known_error": "Against measurements, and as a share of their mean size, HSE06 missed the volumes of 12 dopants in Si, Ge, GaAs and diamond by 20% on average, the pressure shifts of 16 levels in Si, Ge, GaAs and InP by 19%, and the traceless dipoles of 6 defects in Si and diamond by 26%, with every clear sign right. Most of those levels' shifts are largely the band's own. No other host was checked, and so no oxide or nitride.", "definitions": "Strain and stress are positive in tension. The conventional cell's a lies along x and its b in the plane of x and y, and tensors are listed as xx, yy, zz, yz, xz and xy. The elastic dipole is minus the formation energy's slope in the strain, with the atoms' chemical potentials fixed. The relaxation volume is that energy's slope in the pressure, where 1 Å³ is 6.24 meV/GPa. It's the crystal's change of volume at a fixed number of sites. An atom's listed neighbours are only its nearest, and may leave out bonds that are over about a tenth longer. So these volumes and the series leave out the new site that a vacancy's atom may take elsewhere, which its formation volume and enthalpy would include. A charged defect's values depend on where its electrons go, and have the Fermi level tied to the valence band's top unless they name the conduction band. Where a strain splits either edge, dipoles and slopes take its mean, while the series takes the highest valence state and the lowest conduction one. Under biaxial strain the crystal is a film on the named plane with a free face, and under uniaxial stress a bar along the named direction with free sides, both by linear elasticity. Slopes are for the printed orientation under each equivalent plane or direction. The series takes at each sign the one that lowers the energy most, as if the defect could turn. Each charge is oriented and turned by itself, so the difference of two charges' printed slopes needn't be a level's. The values hold only for the printed form and its copies under the host's symmetry. Any form on an unlike site or along an unlike bond (basal instead of along c, or the reverse) wasn't strained, though it can lie close in energy and have slopes of the other sign.", "notes": ["By the search it can also take the charge -1, 0, +1, +4 and +5, at which it wasn't strained."], "host_crystal": {"space_group": "P6_3mc", "a_b_c_Å": {"HSE06": [3.073, 3.073, 10.056], "DD-r²SCAN": [3.069, 3.069, 10.048], "r²SCAN": [3.078, 3.078, 10.077]}, "volume_per_atom_Å3": {"HSE06": 10.28, "DD-r²SCAN": 10.25, "r²SCAN": 10.33}, "bulk_modulus_GPa": {"HSE06": 233, "DD-r²SCAN": 235, "r²SCAN": 227}, "elastic_constants_in_HSE06_GPa": {"C11": 528, "C12": 115, "C13": 58, "C33": 577, "C44": 171, "C66": 207}, "band_gap_eV": {"HSE06": 3.15, "DD-r²SCAN": 3.51, "r²SCAN": 2.61}, "gap_under_pressure_meV_per_GPa": {"HSE06": 2.4, "DD-r²SCAN": 3.0, "r²SCAN": 2.2, "G₀W₀": 4.4}, "dipole_to_add_per_unit_charge_for_the_conduction_band_in_HSE06_eV": [-2.6, -2.6, 6.7, 0.0, 0.0, 0.0]}, "states": [{"charge": 3, "net_spin_μB": 0, "structure_in_HSE06": {"point_group_within_0.1_Å": "m", "in_words": "One Cl has 3 Si at 2.24 to 2.25 Å and 1 Si at 2.61 Å, and lies on a site of C, which in the perfect crystal has 4 neighbours at a mean 1.88 Å. A site of C, which in the perfect crystal has 4 neighbours at a mean 1.88 Å, is empty, with 1 Si at 1.44 Å and 3 Si at 1.95 to 2.07 Å from its middle. The host's other largest moves are Si by 0.81 Å, Si by 0.37 Å, Si by 0.36 Å and Si by 0.36 Å.", "nearest_atoms_Å": ["Cl 0.76 0.44 1.25", "Si 0.48 0.28 -1.35", "Si -0.79 -2.25 -0.53", "Si -2.34 0.44 -0.53", "Si -0.60 -0.35 -3.31", "Si -1.05 -0.61 2.06", "Si 0.76 2.55 2.03", "Si 2.59 -0.61 2.03"]}, "Bader_charges_and_volumes_in_HSE06": "Cl -0.92 e and 18.5 Å³; the perfect host's C -2.87 e and 16.3 Å³; the perfect host's Si +2.87 e and 4.3 Å³", "elastic_dipole_eV": {"HSE06": [8.2, 10.4, 19.8, -3.3, -5.8, -1.9], "DD-r²SCAN": [8.5, 10.9, 20.5, -3.4, -6.0, -2.1], "r²SCAN": [9.1, 11.6, 20.2, -3.3, -5.8, -2.2]}, "relaxation_volume_Å3": {"HSE06": 8.9, "DD-r²SCAN": 9.1, "r²SCAN": 9.6}, "relaxation_volume_with_the_Fermi_level_at_the_conduction_band_Å3": {"HSE06": 10.0, "DD-r²SCAN": 10.5, "r²SCAN": 10.7}, "slopes_of_the_formation_energy": {"meV_per_%_of_biaxial_strain": {"(0 0 1)": {"HSE06": -146, "DD-r²SCAN": -156, "r²SCAN": -171}}, "meV_per_%_of_strain_under_uniaxial_stress": {"[1 0 0], [1 1 0]": {"HSE06": -45, "DD-r²SCAN": -48, "r²SCAN": -53}, "[0 1 0]": {"HSE06": -84, "DD-r²SCAN": -92, "r²SCAN": -99}}}}, {"charge": 2, "net_spin_μB": 1, "structure_in_HSE06": {"point_group_within_0.04_Å": "1", "in_words": "One Cl has 3 Si at 2.22 to 2.29 Å and 1 Si at 2.60 Å, and lies on a site of C, which in the perfect crystal has 4 neighbours at a mean 1.88 Å. One Si lies between the sites, with 2 C at 2.02 to 2.03 Å and 1 Si at 2.29 Å. A site of Si, which in the perfect crystal has 4 neighbours at a mean 1.89 Å, is empty, with 2 C at 1.80 to 1.83 Å and 1 Cl at 1.93 Å from its middle. A site of C, which in the perfect crystal has 4 neighbours at a mean 1.88 Å, is empty, with 3 Si at 1.91 to 2.03 Å from its middle. The host's other largest moves are Si by 0.47 Å, Si by 0.35 Å and Si by 0.34 Å. The largest moments, in μB, are 0.21 on Si, 0.17 on Si and 0.12 on Si.", "nearest_atoms_Å": ["Si 0.64 -0.38 0.25", "Cl -1.77 0.43 -0.33", "C -0.09 -0.41 2.15", "C -0.10 -2.17 -0.31", "Si 1.24 0.35 -2.18", "Si 1.26 2.20 0.43", "Si 2.90 -0.63 0.48", "Si -3.56 -0.61 0.45", "Si -1.77 2.52 0.46", "Si -1.78 0.42 -2.62"]}, "elastic_dipole_eV": {"HSE06": [13.7, 13.1, 7.2, 4.1, 10.3, -11.5], "DD-r²SCAN": [14.1, 13.6, 7.6, 4.3, 10.5, -11.8], "r²SCAN": [14.3, 13.6, 8.0, 4.2, 10.1, -11.5]}, "relaxation_volume_Å3": {"HSE06": 7.8, "DD-r²SCAN": 8.0, "r²SCAN": 8.4}, "relaxation_volume_with_the_Fermi_level_at_the_conduction_band_Å3": {"HSE06": 8.5, "DD-r²SCAN": 9.0, "r²SCAN": 9.2}, "slopes_of_the_formation_energy": {"meV_per_%_of_biaxial_strain": {"(0 0 1)": {"HSE06": -254, "DD-r²SCAN": -262, "r²SCAN": -265}}, "meV_per_%_of_strain_under_uniaxial_stress": {"[1 0 0]": {"HSE06": -104, "DD-r²SCAN": -108, "r²SCAN": -110}, "[1 1 0]": {"HSE06": 22, "DD-r²SCAN": 19, "r²SCAN": 16}, "[0 1 0]": {"HSE06": -219, "DD-r²SCAN": -226, "r²SCAN": -223}}}}], "levels": [{"transition": "(+3/+2)", "notes": ["These charges' lowest forms are different centres, on unlike sites, along unlike axes or with their parts exchanged. So this level and its shifts hold only if the defect can move from one to the other."], "above_the_valence_band_eV": {"HSE06": 1.05, "DD-r²SCAN": 1.11, "r²SCAN": 0.65}, "growth_of_its_distance_from_the_valence_band_meV_per_GPa": {"HSE06": -7, "DD-r²SCAN": -7, "r²SCAN": -8}, "growth_of_its_distance_from_the_conduction_band_meV_per_GPa": {"HSE06": 9, "DD-r²SCAN": 10, "r²SCAN": 10}}], "agreement_of_the_methods": "Each of the defect's volumes and slopes has 3 methods. Of the 13 that aren't close to zero, they agree on every sign, and their range is a median 8% of the largest size. They agree on the order of the charges' volumes.", "series_in_HSE06": {"hydrostatic_pressure": {"volume_change_%": [-1.5, 0.0, 1.5], "pressure_GPa": [3.6, 0.0, -3.38], "band_gap_eV": [3.154, 3.146, 3.137], "charge_+3": {"change_in_formation_energy_meV": [190, 0, -198], "the_same_at_the_conduction_band_meV": [214, 0, -224], "mean_distance_from_Cl_to_its_3_nearest_Si_Å": [2.238, 2.25, 2.262], "mean_distance_from_an_empty_site_of_C_to_its_neighbours_Å": [1.834, 1.852, 1.87]}, "charge_+2": {"change_in_formation_energy_meV": [166, 0, -174], "the_same_at_the_conduction_band_meV": [182, 0, -191], "mean_distance_from_Cl_to_its_3_nearest_Si_Å": [2.24, 2.251, 2.263], "mean_distance_from_an_empty_site_of_C_to_its_neighbours_less_any_that_has_left_its_site_Å": [1.935, 1.952, 1.968]}, "(+3/+2)_between_different_centres_above_the_valence_band_eV": [1.03, 1.054, 1.078]}, "biaxial_strain_on_(0 0 1)": {"strain_%": [-2.0, -1.0, 0.0, 1.0, 2.0], "stress_GPa": [-13.71, -6.58, 0.0, 6.06, 11.62], "volume_change_per_unit_strain": 1.8, "band_gap_eV": [2.986, 3.073, 3.146, 3.145, 3.042], "rise_of_the_valence_top_beyond_its_mean_slope_meV": [14, 3, 0, 62, 158], "charge_+3": {"change_in_formation_energy_meV": [232, 133, 0, 4, 39], "the_same_at_the_conduction_band_meV": [-248, -86, 0, 2, -272], "mean_distance_from_Cl_to_its_3_nearest_Si_Å": [2.21, 2.229, 2.25, 2.274, 2.306], "mean_distance_from_an_empty_site_of_C_to_its_neighbours_Å": [1.798, 1.824, 1.852, 1.882, 1.916]}, "charge_+2": {"change_in_formation_energy_meV": [468, 245, 0, -154, -291], "the_same_at_the_conduction_band_meV": [149, 99, 0, -156, -499], "mean_distance_from_Cl_to_its_3_nearest_Si_Å": [2.227, 2.239, 2.251, 2.263, 2.275], "mean_distance_from_an_empty_site_of_C_to_its_neighbours_less_any_that_has_left_its_site_Å": [1.919, 1.935, 1.952, 1.967, 1.982]}, "(+3/+2)_between_different_centres_above_the_valence_band_eV": [1.291, 1.166, 1.054, 0.896, 0.723]}, "uniaxial_stress_along_[1 0 0]_unless_another_is_named": {"strain_%": [-1.0, 0.0, 1.0], "stress_GPa": [-5.12, 0.0, 4.87], "volume_change_per_unit_strain": 0.71, "band_gap_eV": [3.04, 3.146, 3.068], "rise_of_the_valence_top_beyond_its_mean_slope_meV": [55, 0, 50], "charge_+3": {"direction": ["[1 0 0]", null, "[0 1 0]"], "change_in_formation_energy_meV": [197, 0, 47], "the_same_at_the_conduction_band_meV": [-121, 0, -187], "mean_distance_from_Cl_to_its_3_nearest_Si_Å": [2.24, 2.25, 2.256], "mean_distance_from_an_empty_site_of_C_to_its_neighbours_Å": [1.84, 1.852, 1.863]}, "charge_+2": {"direction": ["[1 1 0]", null, "[0 1 0]"], "change_in_formation_energy_meV": [74, 0, -129], "the_same_at_the_conduction_band_meV": [-138, 0, -285], "mean_distance_from_Cl_to_its_3_nearest_Si_Å": [2.243, 2.251, 2.255], "mean_distance_from_an_empty_site_of_C_to_its_neighbours_less_any_that_has_left_its_site_Å": [1.947, 1.952, 1.963]}, "(+3/+2)_between_different_centres_above_the_valence_band_eV": [0.931, 1.054, 0.878]}}, "run_times": ["HSE06 relaxation and search for lower states of the perfect supercell, in the DFT code (400 atoms): 36 s on one H200.", "HSE06 relaxation and search for lower states, in the DFT code, 2 runs (399 atoms): 38 to 41 s each on one H100.", "HSE06 relaxations and searches for lower states under strain of the perfect supercell, in the DFT code, 4 runs (400 atoms): 63 to 113 s each on one H200.", "HSE06 relaxations and searches for lower states under strain, in the DFT code, 2 runs (399 atoms): 210 to 224 s each on one H100.", "HSE06 relaxations and searches for lower states under strain of the perfect supercell, in the DFT code (400 atoms): 61 s on one H100.", "DD-r²SCAN relaxation and search for lower states of the perfect supercell, in the DFT code (400 atoms): 45 s on one H100.", "DD-r²SCAN relaxation and search for lower states, in the DFT code, 2 runs (399 atoms): 50 to 73 s each on one H100.", "r²SCAN relaxation and search for lower states of the perfect supercell, in the DFT code (400 atoms): 122 s on 16 vCPUs (AMD EPYC).", "r²SCAN relaxation and search for lower states, in the DFT code, 2 runs (399 atoms): 273 to 813 s each on 16 vCPUs (Intel Xeon)."]}